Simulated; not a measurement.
{"material": "Pnma CaZrO₃(001) on F-43m CdS(110)", "family": "junctions of semiconductors and insulators", "design": {"substrate": "CdS F-43m", "film": "CaZrO3", "fit": 1}, "method": "One abrupt interface between two stoichiometric slabs in vacuum, at 0 K, with the film strained to the substrate. Indices are on the axes of each space group's standard setting. Each crystal was relaxed beforehand in r²SCAN+rVV10 in VASP. The learned potential PET-MAD ranked its faces and endings, and with D3 chose the arrangement, and but for magnetic metals and some other magnets set the film's thinning and inner displacements and each slab's far face, which DFT holds as they are. r²SCAN+rVV10 in our DFT code (PAW, 480 eV, dipole correction) relaxed up to 6 Å on each side of the interface, and the same atoms of each slab alone, for up to three pairs of endings. The values are those of the pair with the highest work of separation less the cost of its two cuts, which is the potential's less what the bare slabs gain in DFT. Band edges are those of the unstrained bulk crystals in HSE06, plus any spin–orbit shift from r²SCAN in VASP, lined up by the atoms' potentials in each slab's middle, and followed to the interface along any field there.", "check_against_measurements": {"summary": "The valence offsets were compared with published measurements on 103 pairs, whatever face was measured, and the conduction offsets on 40, many of them derived from measured gaps. They were 0.91 and 0.93 eV off (root mean square). Half of the valence offsets were within 0.38 eV, but 19 missed by over 1 eV, and the worst by 3.9 eV. Sorted afterwards, those with a face that is said to be made neutral by a partly filled plane, or with a warning of a field, did no better than predicting no change, and those with a gap of over 6 eV were about 1.2 eV off. The work and the dipole are unchecked. About a fifth of the library was added after this comparison: most of its magnets, ordered alloys and semimetals, every crystal of over 24 atoms, and those with Pr, Nd or a noble gas.", "properties": {"valence offset": {"bar": "missed, with a mean error in a change of 0.92 eV, against a bar of 0.35 and 1.76 for predicting no change", "least_change_taken_as_resolved": "0.95 eV"}, "conduction offset": {"bar": "missed, with a mean error in a change of 0.70 eV, against a bar of 0.35 and 1.42 for predicting no change", "least_change_taken_as_resolved": "0.95 eV"}}}, "known_limit": "Our DFT code often warns that a k-mesh, which is shifted off Γ, lacks the crystal's symmetry. For 107 bulk crystals with that warning, the HSE06 gaps were within 0.1 eV of VASP's. Its effect on the slabs is untested.", "warnings": ["Nothing tests how far the two crystals would react in time, or whether this interface could be grown. Other faces, endings or oxygen contents can give very different values."], "substrate": {"formula": "CdS", "space_group": "F-43m", "lattice_lengths_A": [5.862, 5.862, 5.862], "face": "(110)", "cells_in_the_ending": 1, "outer_planes_before_relaxing": "CdS, CdS at 2.1 Å", "on_the_relaxed_bare_face": "each element's outermost atom lies at a depth of 0.0 Å for S and 0.7 Å for Cd", "hse06_gap_eV": 2.11, "r2scan_rvv10_gap_without_spin_orbit_coupling_eV": 1.5, "spin_orbit_coupling_included": true, "bare_ionisation_energy_eV": 6.69, "bare_electron_affinity_eV": 4.58}, "film": {"formula": "CaZrO3", "space_group": "Pnma", "lattice_lengths_A": [5.766, 7.999, 5.572], "face": "(001)", "cells_in_the_ending": 1, "outer_planes_before_relaxing": "O₂, O at 0.5 Å, Ca₂Zr₂ at 1.1 Å, O at 1.7 Å", "on_the_relaxed_bare_face": "each element's outermost atom lies at a depth of 0.0 Å for O, 0.5 Å for Ca and 0.8 Å for Zr", "note": "The lattice lengths are the unstrained crystal's, and the bare levels the strained film's.", "hse06_gap_eV": 5.63, "r2scan_rvv10_gap_without_spin_orbit_coupling_eV": 4.57, "spin_orbit_coupling_included": true, "bare_ionisation_energy_eV": 7.01, "bare_electron_affinity_eV": 1.37}, "fit": "1 cell of CaZrO₃(001) on 2 of CdS(110), with [100] along [001], in 48.6 Å² and 114 atoms; the film is strained by +3.6% and +1.7% in the plane and −1.9% along its normal", "values": {"valence_offset_eV": -1.35, "conduction_offset_eV": 2.17, "work_of_separation_J_per_m2": 1.21, "shortest_distance_across_A": 2.29, "interface_dipole_eV": -1.04, "alignment": "straddling (type I), with the lower conduction edge in CdS and the higher valence edge in CdS"}, "standard_errors": {}, "definitions": {"valence_offset_eV": "The film's valence edge less the substrate's.", "conduction_offset_eV": "The film's conduction edge less the substrate's.", "work_of_separation_J_per_m2": "The energy to part the interface into two relaxed slabs, with the film still strained.", "shortest_distance_across_A": "The shortest distance between an atom of the substrate and one of the film.", "interface_dipole_eV": "How far joining raises the film's levels against the substrate's, from where a common vacuum level puts them."}, "search": ["the learned potential PET-MAD, with D3's dispersion, relaxed 32 placings, and has a work of separation of 1.25 J/m² for this one", "CdS ends, before relaxing and in one cell of its face, in CdS, CdS at 2.1 Å", "CaZrO₃ ends, before relaxing and in one cell of its face, in O₂, O at 0.5 Å, Ca₂Zr₂ at 1.1 Å, O at 1.7 Å"], "other_endings": [], "bonding": "shortest distance across 2.29 Å (O–Cd, the film's atom first); contacts within 1.17 times their covalent radii and 0.7 Å of both atoms' shortest: O–Cd 6.2 per nm² at 2.29–2.30 Å, Zr–S 4.1 per nm² at 2.79 Å, Ca–S 4.1 per nm² at 3.25–3.26 Å", "structure": {"cell_A": [[0.0, 5.862, 0.0], [-8.29, 0.0, 0.0], [0.0, 0.0, 53.76]], "symbols": "Cd S Cd S Cd S Cd S Cd S Cd S Cd S Cd S Cd S Cd S Cd S Cd S Cd S Cd S Cd S Cd S Cd S Cd S Cd S Cd S Cd S Cd S O O O Ca Zr Zr Ca O O O O O O Ca Zr Zr Ca O O O O O O Ca Zr Zr Ca O O O O O O Ca Zr Zr Ca O O O O O O Ca Zr Zr Ca O O O O O O Ca Zr Zr Ca O O O O O O Ca Zr Zr Ca O O O", "substrate_atoms": 44, "positions_from_the_learned_potential_A": [[-4.14, 0.44, 7.36], [-2.06, 1.59, 6.71], [-2.07, 2.96, 8.81], [-4.14, 4.42, 8.98], [-4.14, 0.05, 11.04], [-2.07, 1.51, 10.95], [-2.07, 2.93, 13.05], [-4.15, 4.4, 13.05], [-4.15, 0.0, 15.13], [-2.07, 1.47, 15.13], [-2.07, 2.93, 17.2], [-4.15, 4.4, 17.2], [-4.15, 0.0, 19.27], [-2.07, 1.47, 19.27], [-2.07, 2.93, 21.34], [-4.15, 4.4, 21.34], [-4.15, 5.83, 23.41], [-2.11, 1.48, 23.43], [-2.04, 2.96, 25.48], [-4.15, 4.38, 25.52], [-4.15, 0.25, 27.28], [-1.99, 1.57, 27.58], [-8.28, 0.44, 7.36], [-6.21, 1.59, 6.71], [-6.21, 2.96, 8.81], [-8.28, 4.42, 8.98], [-8.29, 0.05, 11.04], [-6.21, 1.51, 10.95], [-6.22, 2.93, 13.05], [0.0, 4.4, 13.05], [0.0, 0.0, 15.13], [-6.22, 1.47, 15.13], [-6.22, 2.93, 17.2], [0.0, 4.4, 17.2], [0.0, 0.0, 19.27], [-6.22, 1.47, 19.27], [-6.22, 2.93, 21.34], [0.0, 4.4, 21.34], [-0.0, 0.09, 23.33], [-6.19, 1.48, 23.43], [-6.25, 2.96, 25.48], [-0.0, 4.4, 25.34], [-8.29, 5.53, 27.54], [-6.3, 1.58, 27.58], [-2.24, 2.25, 47.04], [-6.03, 2.25, 47.05], [-8.28, 0.5, 46.55], [-4.14, 3.41, 46.35], [-6.23, 0.53, 46.16], [-2.04, 0.53, 46.16], [-8.28, 3.09, 46.46], [-4.13, 5.83, 46.07], [-1.62, 4.38, 45.23], [-6.64, 4.38, 45.23], [-1.78, 1.33, 44.38], [-6.49, 1.34, 44.38], [-4.13, 3.01, 44.1], [-8.28, 5.83, 43.63], [-6.2, 3.29, 43.55], [-2.07, 3.29, 43.55], [-4.14, 0.69, 43.38], [-8.28, 3.48, 42.99], [-2.55, 4.98, 42.44], [-5.72, 4.98, 42.44], [-2.53, 2.08, 41.86], [-5.74, 2.08, 41.86], [-8.28, 0.57, 41.34], [-4.13, 3.58, 40.89], [-6.21, 0.33, 40.79], [-2.06, 0.33, 40.79], [-8.28, 2.94, 40.7], [-4.13, 0.09, 40.24], [-1.6, 4.43, 39.73], [-6.68, 4.44, 39.72], [-1.6, 1.5, 39.12], [-6.68, 1.5, 39.13], [-4.13, 3.02, 38.61], [-8.28, 0.01, 38.15], [-6.21, 3.26, 38.06], [-2.06, 3.26, 38.06], [-4.13, 0.65, 37.97], [-8.28, 3.49, 37.5], [-2.53, 5.02, 36.99], [-5.74, 5.01, 36.99], [-2.53, 2.08, 36.39], [-5.74, 2.08, 36.39], [-8.28, 0.57, 35.88], [-4.13, 3.58, 35.42], [-6.21, 0.33, 35.32], [-2.06, 0.33, 35.33], [-8.28, 2.94, 35.23], [-4.13, 0.09, 34.77], [-1.6, 4.43, 34.26], [-6.68, 4.44, 34.26], [-1.59, 1.53, 33.67], [-6.68, 1.54, 33.67], [-4.14, 3.04, 33.15], [-8.28, 5.85, 32.71], [-6.2, 3.25, 32.57], [-2.05, 3.25, 32.56], [-4.13, 0.69, 32.52], [-8.28, 3.49, 32.02], [-2.37, 5.17, 31.73], [-5.91, 5.17, 31.73], [-2.57, 2.15, 30.87], [-5.71, 2.17, 30.86], [-8.28, 0.69, 30.39], [-4.12, 3.29, 29.53], [-6.23, 0.21, 29.98], [-2.04, 0.21, 29.98], [-8.27, 3.0, 29.71], [-4.14, 5.69, 29.54], [-1.53, 4.49, 28.94], [-6.75, 4.5, 28.93]], "relaxed_positions_A": [[-4.14, 0.44, 7.36], [-2.06, 1.59, 6.71], [-2.07, 2.96, 8.81], [-4.14, 4.42, 8.98], [-4.14, 0.05, 11.04], [-2.07, 1.51, 10.95], [-2.07, 2.93, 13.05], [-4.15, 4.4, 13.05], [-4.15, 0.0, 15.13], [-2.07, 1.47, 15.13], [-2.07, 2.93, 17.2], [-4.15, 4.4, 17.2], [-4.15, 0.0, 19.27], [-2.07, 1.47, 19.27], [-2.07, 2.93, 21.34], [-4.15, 4.4, 21.34], [-4.14, 5.83, 23.42], [-2.1, 1.48, 23.42], [-2.03, 2.95, 25.5], [-4.14, 4.37, 25.51], [-4.14, 0.24, 27.3], [-1.99, 1.57, 27.6], [-8.28, 0.44, 7.36], [-6.21, 1.59, 6.71], [-6.21, 2.96, 8.81], [-8.28, 4.42, 8.98], [-8.29, 0.05, 11.04], [-6.21, 1.51, 10.95], [-6.22, 2.93, 13.05], [0.0, 4.4, 13.05], [0.0, 0.0, 15.13], [-6.22, 1.47, 15.13], [-6.22, 2.93, 17.2], [0.0, 4.4, 17.2], [0.0, 0.0, 19.27], [-6.22, 1.47, 19.27], [-6.22, 2.93, 21.34], [0.0, 4.4, 21.34], [0.0, 0.09, 23.35], [-6.18, 1.48, 23.42], [-6.26, 2.95, 25.5], [0.0, 4.4, 25.34], [-8.28, 5.54, 27.55], [-6.29, 1.57, 27.59], [-2.24, 2.22, 47.07], [-6.03, 2.22, 47.07], [-8.28, 0.47, 46.58], [-4.14, 3.38, 46.38], [-6.23, 0.5, 46.18], [-2.04, 0.5, 46.18], [-8.28, 3.06, 46.48], [-4.13, 5.8, 46.1], [-1.62, 4.35, 45.26], [-6.65, 4.35, 45.26], [-1.78, 1.3, 44.41], [-6.49, 1.3, 44.41], [-4.13, 2.98, 44.12], [-8.28, 5.8, 43.65], [-6.2, 3.26, 43.57], [-2.07, 3.26, 43.57], [-4.14, 0.66, 43.4], [-8.28, 3.45, 43.01], [-2.56, 4.95, 42.46], [-5.72, 4.95, 42.46], [-2.53, 2.05, 41.88], [-5.74, 2.05, 41.88], [-8.28, 0.54, 41.37], [-4.13, 3.55, 40.91], [-6.21, 0.3, 40.81], [-2.06, 0.3, 40.82], [-8.29, 2.91, 40.72], [-4.13, 0.06, 40.26], [-1.6, 4.4, 39.75], [-6.68, 4.41, 39.75], [-1.6, 1.47, 39.15], [-6.68, 1.47, 39.15], [-4.13, 2.99, 38.64], [-8.29, -0.02, 38.18], [-6.21, 3.23, 38.08], [-2.06, 3.23, 38.08], [-4.13, 0.62, 37.99], [-8.28, 3.46, 37.53], [-2.53, 4.98, 37.02], [-5.74, 4.98, 37.02], [-2.53, 2.05, 36.41], [-5.74, 2.05, 36.41], [-8.28, 0.54, 35.9], [-4.13, 3.55, 35.44], [-6.21, 0.3, 35.35], [-2.06, 0.3, 35.35], [-8.29, 2.91, 35.25], [-4.13, 0.06, 34.79], [-1.6, 4.4, 34.28], [-6.68, 4.41, 34.28], [-1.6, 1.5, 33.68], [-6.67, 1.5, 33.68], [-4.14, 3.02, 33.16], [-8.28, 5.82, 32.75], [-6.21, 3.23, 32.59], [-2.06, 3.22, 32.59], [-4.13, 0.67, 32.57], [-8.28, 3.47, 32.04], [-2.38, 5.15, 31.75], [-5.9, 5.15, 31.75], [-2.57, 2.15, 30.87], [-5.71, 2.15, 30.86], [-8.28, 0.68, 30.4], [-4.13, 3.27, 29.55], [-6.23, 0.19, 30.02], [-2.05, 0.19, 30.02], [-8.28, 3.0, 29.74], [-4.14, 5.68, 29.55], [-1.51, 4.51, 28.94], [-6.76, 4.51, 28.94]], "largest_force_eV_per_A": 0.036}, "run_times": ["structure search with the learned potential PET-MAD and D3 (114 atoms): 274 s on 16 vCPUs (AMD EPYC).", "r²SCAN+rVV10 potentials and edges of a bulk crystal in our DFT code, 2 runs (2 to 20 atoms): 6 to 13 s each on 16 vCPUs (AMD EPYC, Intel Xeon).", "HSE06 band edges of a bulk crystal in our DFT code (2 atoms): 7 s on 16 vCPUs (Intel Xeon).", "HSE06 band edges of a bulk crystal in our DFT code (20 atoms): 22 s on 60 vCPUs (AMD EPYC).", "r²SCAN+rVV10 relaxation of a slab in our DFT code, 3 runs (44 to 114 atoms): 21 to 591 s each on 16 vCPUs (AMD EPYC, Intel Xeon).", "r²SCAN+rVV10 single point of a slab in our DFT code, 3 runs (44 to 114 atoms): 29 to 206 s each on 16 vCPUs (AMD EPYC, Intel Xeon)."]}